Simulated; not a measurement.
{"property": "nucleation of a metal on a surface: a small cluster, flat against heaped", "metal": "Re", "atoms": 2, "substrate": "β-Si₃N₄(10-10) with 4.5 NH₂ and 4.5 NH per nm²", "series": ["Re clusters on β-Si₃N₄(10-10) with 4.5 NH₂ and 4.5 NH per nm², by the number of atoms", "Clusters of 2 atoms on β-Si₃N₄(10-10) with 4.5 NH₂ and 4.5 NH per nm², by the metal", "Clusters of 2 Re atoms, by the substrate"], "slab": "The slab was cut from the bulk crystal, with six planes of Si. Its lowest layers are held at the bulk's places, and their cut bonds are capped with H. Its top was annealed with the learned potential PET-MAD-S 1.6, and r²SCAN+rVV10 then chose among several forms. Its cell has 120 atoms.", "method": "Plane-wave PAW DFT, with a dipole correction, a 2×2 k-mesh and 0.03 eV of Gaussian smearing, from which the energies are extrapolated to none. r²SCAN+rVV10 (cutoff 510 eV) chose the structures. PBEsol (510 eV) and rev-vdW-DF2 (510 eV) relaxed those again wherever they give a value, with no wider search. All are on r²SCAN+rVV10's lattice. HSE06+D3(BJ) (510 eV) gives single points on r²SCAN+rVV10's structures. In the DFT code each final energy had a search for lower electronic states with collinear spins, which doesn't try every magnetic order. There is no spin–orbit, zero-point or thermal term, and no vibrations were calculated. The free atom is in each method's lowest state, which needn't be the real atom's.", "search": "The learned potentials PET-MAD-S v1.6.0 and PET-OMat-S v1.0.0 (with D3) and a third one relaxed 350 random, grown and altered starts, and any that split or came within 4.3 Å of its periodic image was dropped. r²SCAN+rVV10 at 450 eV on a 1×1 k-mesh shifted off Γ began to relax 16 of their low structures, and went on with 6, of which 3 had the full settings. A potential also chose some of the relaxations' steps, but every structure here ends on DFT's own forces (at most 0.06 eV/Å, or 0.08 in the other relaxed methods).", "definitions": "A cluster is heaped if an atom sits on top of others, or stands over 1.2 Å above one and clearly further from the slab, so an upright one counts. Any other is called flat, and can be tilted, puckered or even three-dimensional. Either may be a saddle. One under which a bond of the slab has parted counts apart, as reacted. Reactions, alloying and defects weren't searched for. But for their difference, the energies are of the lower of flat and heaped, and a positive binding is a gain.", "known_errors": "This method missed our own marks against measurements. In r²SCAN+rVV10, dimers' binding on metals had a median error of 47% (0.09 eV; always guessing the measured median gives 34%), too strong in 6 of 14, with the right sign in 10 of 11 changes over 0.1 eV. Lone atoms' binding, nearly all on metals, had a median error of 26% (0.53 eV; always guessing the measured median gives 15%), too strong in 21 of 26, with the right sign in 48 of 62 changes over 0.1 eV. Whether the flat cluster of six is the lower gave the observed wetting in 50 of 59 pairs, and wrongly said 'wets' in 9 and 'does not wet' in 0, while guessing that metals alone are wetted gets 50. No nitride, silica or passivated face was among these. A search of twice the effort from another seed, on 25 random pairs of this sort, ended over 0.1 eV lower for 8 of 129 structures and as much higher for 1 (by at most 1.2 eV, or 11% of that one's binding against free atoms). It found 6 forms that the first hadn't, and missed 3. With a denser mesh (and a metal one layer thicker) or a wider sheet, the binding per atom of 12 clusters of four against free atoms moved by at most 0.09 eV (2%). Heaped less flat moved by at most 0.11 eV (10% of its mean size), but for one case whose new search missed the lowest heap, by 2.0 eV.", "doubts": ["Some of these results are doubtful; see the notes after them."], "note": "Its flat form's atoms differ in height by 1.5 Å, so that form isn't a level layer.", "energies_eV": {"heaped less flat, for the whole cluster (positive if flat is lower)": {"r²SCAN+rVV10": 0.21, "PBEsol": 0.17, "rev-vdW-DF2": -0.03, "HSE06+D3(BJ)": 0.11}, "binding per atom, against lone adatoms": {"r²SCAN+rVV10": 2.01, "PBEsol": 2.87, "rev-vdW-DF2": 2.49, "HSE06+D3(BJ)": 1.68}, "binding of the last atom, against a lone adatom": {"r²SCAN+rVV10": 4.02, "PBEsol": 5.75, "rev-vdW-DF2": 4.98, "HSE06+D3(BJ)": 3.36}, "energy per atom over the bulk metal": {"r²SCAN+rVV10": 5.19, "PBEsol": 5.24, "rev-vdW-DF2": 5.01}, "binding per atom, against free atoms": {"r²SCAN+rVV10": 2.77, "PBEsol": 3.55, "rev-vdW-DF2": 3.07, "HSE06+D3(BJ)": 2.43}}, "agreement_on_the_sign": {"heaped less flat, for the whole cluster (positive if flat is lower)": "too close to tell, as a value is within 0.05 eV of zero", "binding per atom, against lone adatoms": "all 4 methods agree"}, "structures_in_r²SCAN+rVV10": {"surface_cell_ang": [[11.56, 0.0], [-1.57, 11.45]], "flat": {"shape": "a line", "raised_atoms": 0, "distances_between_neighbours_ang": [2.12], "each_atom's_nearest_in_the_slab_ang": ["N 2.27, N 2.29", "N 2.23"], "heights_over_the_clean_slab's_highest_atom_but_H_ang": [-0.5, 1.01], "largest_move_of_a_slab_atom_but_H_ang": 0.33, "bader_charge_e": -0.04, "atoms'_Hirshfeld_moments_muB": [1.5, 0.2], "moment_of_the_cell_muB": 2.0, "highest_filled_and_lowest_empty_level_on_the_mesh_from_the_vacuum_eV": [-2.98, -1.77], "binding_within_the_cluster_lifted_off_and_frozen_eV": 3.09, "binding_of_that_frozen_cluster_to_the_slab_eV": 2.45, "distance_to_its_periodic_image_ang": 10.7, "atoms_from_its_middle_ang": ["Re 0.46 0.59 -0.76", "Re -0.46 -0.59 0.76"], "nearest_slab_atoms_ang": ["N -1.81 -2.07 -0.20", "N -0.54 1.66 -2.49", "N 1.69 -0.28 -2.48", "H 2.30 -0.88 -1.92", "H -1.24 2.20 -1.97", "H -1.48 -3.00 0.10", "H -2.77 -1.90 0.11", "H 2.20 2.62 -0.03", "H 0.58 -3.12 0.22", "H -3.16 0.11 0.22", "N 2.16 2.51 -2.74", "Si -1.75 -2.00 -1.96", "Si 0.54 2.86 -3.18", "Si 2.73 0.95 -3.18", "Si -1.45 0.56 -3.51", "Si 0.75 -1.35 -3.50"]}, "heaped": {"shape": "a line", "raised_atoms": 1, "distances_between_neighbours_ang": [2.09], "each_atom's_nearest_in_the_slab_ang": ["N 2.26, N 2.27, H 2.28, H 2.50", "H 2.84"], "heights_over_the_clean_slab's_highest_atom_but_H_ang": [-0.25, 1.48], "largest_move_of_a_slab_atom_but_H_ang": 0.71, "bader_charge_e": -0.04, "atoms'_Hirshfeld_moments_muB": [0.3, 1.6], "moment_of_the_cell_muB": 2.0, "highest_filled_and_lowest_empty_level_on_the_mesh_from_the_vacuum_eV": [-2.82, -1.71], "binding_within_the_cluster_lifted_off_and_frozen_eV": 3.16, "binding_of_that_frozen_cluster_to_the_slab_eV": 2.18, "distance_to_its_periodic_image_ang": 10.9, "atoms_from_its_middle_ang": ["Re -0.42 -0.40 -0.87", "Re 0.42 0.40 0.87"], "nearest_slab_atoms_ang": ["N 0.73 -0.20 -2.80", "N -2.34 -1.59 -0.67", "H -1.26 1.43 -1.93", "H 1.46 -0.87 -2.45", "H -2.07 -2.46 -0.21", "H 1.58 2.70 -0.35", "N -1.10 -2.27 -2.92", "H -3.12 -1.16 -0.18", "Si -2.69 -1.84 -2.38", "H -0.22 -3.39 -0.05", "N -1.46 1.77 -2.90", "Si -0.19 -1.21 -3.93", "H 3.39 1.26 -0.31"]}}, "states_in_HSE06+D3(BJ)": {"flat": {"moment_of_the_cell_muB": 2.0, "highest_filled_and_lowest_empty_level_on_the_mesh_from_the_vacuum_eV": [-3.07, -1.58]}, "heaped": {"moment_of_the_cell_muB": 2.0, "highest_filled_and_lowest_empty_level_on_the_mesh_from_the_vacuum_eV": [-3.28, -1.41]}, "clean slab": {"band_edges_from_the_vacuum_on_a_2x2_mesh_through_Gamma_eV": [-5.44, -0.76]}, "D3's_part_of_heaped_less_flat_which_can_jump_with_coordination_eV": 0.11}, "lone_adatom": {"binding_against_the_free_atom_eV": {"r²SCAN+rVV10": 0.76, "PBEsol": 0.67, "rev-vdW-DF2": 0.58, "HSE06+D3(BJ)": 0.75}, "in_r²SCAN+rVV10": {"each_atom's_nearest_in_the_slab_ang": ["N 2.35, H 2.63, H 2.69"], "heights_over_the_clean_slab's_highest_atom_but_H_ang": [0.58], "largest_move_of_a_slab_atom_but_H_ang": 0.14, "bader_charge_e": -0.01, "atoms'_Hirshfeld_moments_muB": [4.7], "moment_of_the_cell_muB": 5.0, "highest_filled_and_lowest_empty_level_on_the_mesh_from_the_vacuum_eV": [-3.63, -1.92]}}, "free_atom's_unpaired_electrons": {"r²SCAN+rVV10": 5.0, "PBEsol": 5.0, "rev-vdW-DF2": 5.0, "HSE06+D3(BJ)": 5.0}, "bulk_metal_cohesive_energy_eV": {"r²SCAN+rVV10": 7.96, "PBEsol": 8.79, "rev-vdW-DF2": 8.08}, "clean_slab_in_r²SCAN+rVV10": {"band_edges_from_the_vacuum_on_a_2x2_mesh_through_Gamma_eV": [-4.8, -0.71]}, "notes_on_the_results": {"doubts": ["Under the flat cluster, a slab atom over 4.5 Å away moved by 1.0 Å, so its energy may include a change of the surface itself.", "Under the heaped cluster, a slab atom over 4.5 Å away moved by 1.1 Å, so its energy may include a change of the surface itself.", "The program questioned the state or energy of the lone adatom in HSE06+D3(BJ) (dispersion_reference_change)."]}, "run_times": ["relaxations with a learned potential, and not DFT, 6 runs (121 to 122 atoms): 1 to 21 s each on one shared H100.", "search for a cluster's structures on the learned potential PET-MAD-S v1.6.0, 2 runs (121 to 122 atoms): 590 to 1,156 s each on 8 vCPUs (AMD EPYC, Intel Xeon).", "search for a cluster's structures on the learned potential PET-OMat-S v1.0.0, 2 runs (121 to 122 atoms): 526 to 1,099 s each on 8 vCPUs (AMD EPYC, Intel Xeon).", "r²SCAN+rVV10 points of a first look at a cluster, in the DFT code, 15 runs (121 to 122 atoms): 12 to 20 s each on one H100.", "r²SCAN+rVV10 points of a first look at a cluster (first steps chosen on PET-MAD-S v1.6.0, corrected to them), in the DFT code, 6 runs (121 to 122 atoms): 24 to 40 s each on one H100.", "r²SCAN+rVV10 points of a first look at a cluster (first steps chosen on PET-OMat-S v1.0.0, corrected to them), in the DFT code, 4 runs (121 to 122 atoms): 22 to 28 s each on one H100.", "r²SCAN+rVV10 points that relax a cluster (first steps chosen on PET-MAD-S v1.6.0, corrected to them), in the DFT code, 2 runs (121 to 122 atoms): 17 to 48 s each on one H100.", "r²SCAN+rVV10 points that relax a cluster (first steps chosen on PET-OMat-S v1.0.0, corrected to them), in the DFT code, 3 runs (122 atoms): 25 to 40 s each on one H100.", "r²SCAN+rVV10 points that relax a cluster, in the DFT code, 6 runs (121 to 122 atoms): 16 to 62 s each on one H100.", "r²SCAN+rVV10 points that relax a cluster, with the search for lower states (first steps chosen on PET-MAD-S v1.6.0, corrected to them), in the DFT code (122 atoms): 63 s on one H100.", "r²SCAN+rVV10 points that relax a cluster, with the search for lower states, in the DFT code, 4 runs (121 to 122 atoms): 18 to 36 s each on one H100.", "PBEsol points that relax a cluster, with the search for lower states (first steps chosen on PET-MAD-S v1.6.0, corrected to them), in the DFT code (122 atoms): 55 s on one H100.", "rev-vdW-DF2 points that relax a cluster, with the search for lower states (first steps chosen on PET-MAD-S v1.6.0, corrected to them), in the DFT code (122 atoms): 44 s on one H100.", "HSE06+D3(BJ) single point of a cluster on its slab, with the search for lower states, in the DFT code, 3 runs (121 to 122 atoms): 59 to 109 s each on one H100.", "r²SCAN+rVV10 single points of a cluster lifted off its slab, with the search for lower states, in the DFT code, 2 runs (2 atoms): 14 to 22 s each on one H100.", "PBEsol points that relax a cluster, with the search for lower states, in the DFT code, 2 runs (121 to 122 atoms): 23 to 26 s each on one H100.", "rev-vdW-DF2 points that relax a cluster, with the search for lower states, in the DFT code, 2 runs (121 to 122 atoms): 32 to 33 s each on one H100.", "r²SCAN+rVV10 relaxation of a clean slab (120 atoms): 208 s on 16 vCPUs (Intel Xeon).", "test of whether clusters break a slab's bonds, on the learned potential PET-MAD-S v1.6.0 (124 atoms): 422 s on 4 vCPUs (AMD EPYC).", "test of whether clusters break a slab's bonds, on the learned potential PET-OMat-S v1.0.0 (124 atoms): 330 s on 4 vCPUs (AMD EPYC).", "drawing of a cluster's random starts, 14 runs (121 to 126 atoms): 3 to 4 s each on 4 vCPUs (AMD EPYC).", "PBEsol relaxation of a clean slab, 2 runs (120 atoms): 81 to 234 s each on 16 vCPUs (Intel Xeon).", "rev-vdW-DF2 relaxation of a clean slab, 2 runs (120 atoms): 147 to 148 s each on 16 vCPUs (AMD EPYC, Intel Xeon).", "r²SCAN+rVV10 single point of a clean slab, with the search for lower states, in the DFT code (120 atoms): 169 s on 16 vCPUs (Intel Xeon).", "r²SCAN+rVV10 states of a free atom in the DFT code (1 atoms): 32 s on 8 vCPUs (AMD EPYC).", "r²SCAN+rVV10 relaxation of a bulk metal in the DFT code (2 atoms): 18 s on 8 vCPUs (AMD EPYC).", "r²SCAN+rVV10 single point of a clean slab, for its band edges, in the DFT code (120 atoms): 8 s on one H200.", "PBEsol single point of a clean slab, with the search for lower states, in the DFT code (120 atoms): 57 s on 16 vCPUs (AMD EPYC).", "PBEsol states of a free atom in the DFT code (1 atoms): 14 s on 8 vCPUs (AMD EPYC).", "PBEsol relaxation of a bulk metal in the DFT code (2 atoms): 11 s on 8 vCPUs (AMD EPYC).", "rev-vdW-DF2 single point of a clean slab, with the search for lower states, in the DFT code (120 atoms): 72 s on 16 vCPUs (AMD EPYC).", "rev-vdW-DF2 states of a free atom in the DFT code (1 atoms): 25 s on 8 vCPUs (AMD EPYC).", "rev-vdW-DF2 relaxation of a bulk metal in the DFT code (2 atoms): 15 s on 8 vCPUs (AMD EPYC).", "HSE06+D3(BJ) single point of a clean slab, with the search for lower states, in the DFT code (120 atoms): 41 s on one H200.", "HSE06+D3(BJ) states of a free atom in the DFT code (1 atoms): 29 s on 8 vCPUs (AMD EPYC).", "HSE06+D3(BJ) single point of a clean slab, for its band edges, in the DFT code (120 atoms): 10 s on one H200."]}